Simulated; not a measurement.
{"title": "Ordered monolayers of R–COOH (R = phenyl) on bare Ti(0001)", "method": "Plane-wave PAW DFT in VASP 6.6.1, at 0 K with no vibrations. rev-vdW-DF2 relaxed the structures, and r²SCAN+rVV10, optB88-vdW and BEEF-vdW are single points on those. The three vdW-DFs use VASP's recommended PAW datasets at 500 eV, and r²SCAN+rVV10 harder ones at 600 eV. The single points have real-space projectors, a dipole correction and on a metal a finer mesh of k-points than the relaxations. Smearing is Gaussian, of 0.15 eV on a metal and otherwise 0.03, and energies are extrapolated to none. At each density, rigid molecules with extended chains were packed from random starts, the learned potential PET-MAD-S with D3 relaxed and varied the best of those, and DFT relaxed the lowest few. The free molecule is the lowest of up to four conformers, with its chain extended. A second search on the potential began from the lowest arrangements of the heads and their protons that it had found with ethyl tails. Further searches started with a ring lying flat on the face, and at each density also with an upright molecule beside it. That one had to stay bound to the face.", "known_errors": "This kind of calculation missed our marks against measured monolayers, each of which was compared at its measured density, or else at the one with the lowest energy per molecule. For 33 layers the change of work function was off by 0.5 to 0.6 eV (69 to 87%, by the functional), mostly too negative, which is about as poor as guessing one value. Only 8 of those were measured from a clean face, and there rev-vdW-DF2 was off by 0.4 eV (56%). The tilts of 22 were off by 23° (109%), mostly too large. The thicknesses of 13 were off by 18%, and the densities of 18 by 19%, both mostly too small. The energies are unchecked. A second, harder search of 55 random layers found a packing over 0.1 eV lower for 3 of them, by up to 0.3 eV (16%). It moved their changes of work function, which depend strongly on the packing, by about 0.14 eV (12%) on average, and by up to 1.6 eV. Finer k-points moved 16 layers' energies by at most 0.02 eV (0.3% on average). The layer is a perfect crystal with at most three molecules in its cell, on a flat face. So small a cell can space the heads unevenly, which overstates a layer's crowding. A real layer has disordered chains, domains and pinholes, and may rebuild the face, as thiolates do on Cu, Ag and Au by binding adatoms. The search started from the stated form of the head, with acidic protons free to move, so another form may be lower. No barrier to forming the layer, or to its falling apart, was calculated. The energies leave out the entropy that a gas loses on binding, and any solvent, so they don't by themselves say which density forms. ", "face": {"name": "bare Ti(0001)", "made": "The slab was cut from the bulk crystal, with 4 atomic layers. The lowest 2 are held at the bulk's places. It keeps the lattice constants of r²SCAN+rVV10, and was relaxed again in each layer's own cell.", "caveat": "This slab's lowest state is magnetic in r²SCAN+rVV10, and more weakly so in RPBE, which wasn't checked against a measurement. The values here are with no spin."}, "molecule": {"formula": "C₇H₆O₂", "smiles": "OC(=O)c1ccccc1", "R": "phenyl"}, "equation": "R–COOH → RCOO* + ½ H₂", "notation": "* marks what is on the face, and a negative energy is downhill from the clean face and the gas. A tilt is from the face's normal, and the thickness runs from the clean face's highest atom to each molecule's highest, both other than H, and is averaged over the cell's molecules. The change of work function is that of the vacuum level over the face, against that under the slab.", "layers": [{"molecules_per_nm²": 4.49, "area_per_molecule_Å²": 22.3, "molecules_in_the_cell": 2, "k_points": "5×8", "energy_of_the_equation_per_molecule_eV": {"rev-vdW-DF2": -5.19, "r²SCAN+rVV10": -5.69, "optB88-vdW": -5.43, "BEEF-vdW": -4.54}, "energy_per_area_in_rev-vdW-DF2_eV_per_nm²": -23.3, "change_of_work_function_eV": {"rev-vdW-DF2": -1.33, "r²SCAN+rVV10": -1.58, "optB88-vdW": -1.27, "BEEF-vdW": -1.17}, "work_function_of_the_clean_slab_eV": {"rev-vdW-DF2": 4.6, "r²SCAN+rVV10": 4.63, "optB88-vdW": 4.58, "BEEF-vdW": 4.53}, "tilt_of_each_tail_degrees": [12, 14], "thickness_Å": 5.9, "each_molecule's_bonds_to_the_face_Å": ["O–Ti 2.05, O–Ti 2.07, O–Ti 2.08, O–Ti 2.09, O–Ti 2.21, O–Ti 2.22, C–Ti 2.30, C–Ti 2.34, C–Ti 2.52", "O–Ti 2.05, O–Ti 2.06, O–Ti 2.09, O–Ti 2.10, O–Ti 2.20, O–Ti 2.21, C–Ti 2.33, C–Ti 2.35, C–Ti 2.52"], "packings_relaxed_with_the_potential": 240, "DFT's_other_packings_above_it_eV_per_molecule": [0.17, 0.29, 0.59], "doubts": ["Some of these results are doubtful; see the notes after them."], "notes_on_the_results": {"doubts": ["A carboxylate has bent over, and binds through its carbon too, with two single C–O bonds. Its dipole is unlike the upright form's.", "A run with spin in rev-vdW-DF2, on the relaxations' k-points, kept 3.5 μB a cell, which the values leave out."]}}, {"molecules_per_nm²": 3.85, "area_per_molecule_Å²": 26.0, "molecules_in_the_cell": 2, "k_points": "4×8", "energy_of_the_equation_per_molecule_eV": {"rev-vdW-DF2": -5.12, "r²SCAN+rVV10": -5.61, "optB88-vdW": -5.34, "BEEF-vdW": -4.5}, "energy_per_area_in_rev-vdW-DF2_eV_per_nm²": -19.7, "change_of_work_function_eV": {"rev-vdW-DF2": -1.39, "r²SCAN+rVV10": -1.64, "optB88-vdW": -1.33, "BEEF-vdW": -1.24}, "work_function_of_the_clean_slab_eV": {"rev-vdW-DF2": 4.58, "r²SCAN+rVV10": 4.62, "optB88-vdW": 4.58, "BEEF-vdW": 4.53}, "tilt_of_each_tail_degrees": [12, 17], "thickness_Å": 5.8, "each_molecule's_bonds_to_the_face_Å": ["O–Ti 2.07, O–Ti 2.07, O–Ti 2.08, O–Ti 2.12, O–Ti 2.13, O–Ti 2.22, C–Ti 2.31, C–Ti 2.32, C–Ti 2.53", "O–Ti 2.05, O–Ti 2.07, O–Ti 2.08, O–Ti 2.11, O–Ti 2.19, O–Ti 2.22, C–Ti 2.31, C–Ti 2.34, C–Ti 2.52"], "packings_relaxed_with_the_potential": 240, "DFT's_other_packings_above_it_eV_per_molecule": [0.08, 0.13, 0.17, 0.2], "doubts": ["Some of these results are doubtful; see the notes after them."], "notes_on_the_results": {"doubts": ["A carboxylate has bent over, and binds through its carbon too, with two single C–O bonds. Its dipole is unlike the upright form's.", "A run with spin in rev-vdW-DF2, on the relaxations' k-points, kept 4.3 μB a cell, which the values leave out."]}}, {"molecules_per_nm²": 3.37, "area_per_molecule_Å²": 29.7, "molecules_in_the_cell": 2, "k_points": "6×6", "energy_of_the_equation_per_molecule_eV": {"rev-vdW-DF2": -5.51, "r²SCAN+rVV10": -6.1, "optB88-vdW": -5.59, "BEEF-vdW": -4.51}, "energy_per_area_in_rev-vdW-DF2_eV_per_nm²": -18.6, "change_of_work_function_eV": {"rev-vdW-DF2": -1.28, "r²SCAN+rVV10": -1.53, "optB88-vdW": -1.22, "BEEF-vdW": -1.12}, "work_function_of_the_clean_slab_eV": {"rev-vdW-DF2": 4.59, "r²SCAN+rVV10": 4.62, "optB88-vdW": 4.58, "BEEF-vdW": 4.53}, "tilt_of_each_tail_degrees": [80, 7], "thickness_Å": 4.2, "each_molecule's_bonds_to_the_face_Å": ["O–Ti 1.97, O–Ti 2.12, O–Ti 2.14, C–Ti 2.22, C–Ti 2.30, C–Ti 2.32, C–Ti 2.33, C–Ti 2.33, C–Ti 2.39, C–Ti 2.41, C–Ti 2.43, C–Ti 2.46, C–Ti 2.51, O–Ti 2.54, C–Ti 2.60, C–Ti 2.65, C–Ti 2.66, C–Ti 2.69, C–Ti 2.73, C–Ti 2.88", "O–Ti 2.06, O–Ti 2.07, O–Ti 2.08, O–Ti 2.09, O–Ti 2.13, O–Ti 2.18, C–Ti 2.31, C–Ti 2.38, C–Ti 2.54"], "packings_relaxed_with_the_potential": 203, "doubts": ["Some of these results are doubtful; see the notes after them."], "notes_on_the_results": {"doubts": ["A carboxylate has bent over, and binds through its carbon too, with two single C–O bonds. Its dipole is unlike the upright form's.", "A ring has leant over, and binds the metal through its own carbons, so its values are unlike an upright layer's, which in BEEF-vdW is often the lower.", "A run with spin in rev-vdW-DF2, on the relaxations' k-points, kept 4.6 μB a cell, which the values leave out."]}}], "between_the_densities": {"molecules_per_nm²_with_the_lowest_energy_per_molecule": {"rev-vdW-DF2": 3.37, "r²SCAN+rVV10": 3.37, "optB88-vdW": 3.37, "BEEF-vdW": 4.49}, "one_density_is_within_0.05_eV_of_the_lowest_in_every_method": true, "energy_of_each_added_molecule_eV": {"from 3.37 to 3.85 per nm²": {"rev-vdW-DF2": -2.4, "r²SCAN+rVV10": -2.2, "optB88-vdW": -3.6, "BEEF-vdW": -4.4}, "from 3.85 to 4.49 per nm²": {"rev-vdW-DF2": -5.6, "r²SCAN+rVV10": -6.2, "optB88-vdW": -6.0, "BEEF-vdW": -4.7}}, "note": "An added molecule's energy is a small difference between two layers, which magnifies their errors several times."}, "structure_of_one_layer": {"molecules_per_nm²": 4.49, "cell_Å": [[-8.783, 0.0, 0.0], [0.0, -5.071, 0.0], [0.0, 0.0, 36.0]], "atoms_Å": ["Ti -7.32 -0.85 1.00 held", "Ti -5.86 -1.69 3.31 held", "Ti -7.19 -0.73 5.66", "Ti -5.91 -1.64 8.03", "Ti -4.39 -0.85 1.00 held", "Ti -2.93 -1.69 3.31 held", "Ti -4.42 -1.01 5.65", "Ti -3.00 -1.67 8.02", "Ti -5.86 -3.38 1.00 held", "Ti -4.39 -4.23 3.31 held", "Ti -6.03 -3.28 5.73", "Ti -4.39 -4.24 7.65", "Ti -1.46 -0.85 1.00 held", "Ti 0.00 -1.69 3.31 held", "Ti -1.63 -0.75 5.72", "Ti -8.77 -1.69 7.65", "Ti -2.93 -3.38 1.00 held", "Ti -1.46 -4.23 3.31 held", "Ti -2.80 -3.28 5.65", "Ti -1.51 -4.17 8.02", "Ti 0.00 -3.38 1.00 held", "Ti -7.32 -4.23 3.31 held", "Ti -8.81 -3.55 5.66", "Ti -7.39 -4.21 8.03", "O -1.35 -7.34 9.12", "C -1.46 -5.95 9.53", "O -0.20 -5.29 9.12", "C -1.71 -5.80 11.00", "C -2.55 -4.78 11.46", "C -2.78 -4.62 12.83", "C -2.18 -5.49 13.74", "C -1.34 -6.52 13.29", "C -1.10 -6.67 11.92", "H -3.02 -4.11 10.74", "H -3.44 -3.82 13.17", "H -2.37 -5.38 14.81", "H -0.88 -7.21 14.00", "H -0.45 -7.48 11.57", "O -5.76 -4.80 9.13", "C -5.79 -3.40 9.56", "O -4.56 -2.77 9.12", "C -6.04 -3.25 11.02", "C -5.43 -2.21 11.74", "C -5.71 -2.04 13.10", "C -6.60 -2.89 13.75", "C -7.22 -3.93 13.03", "C -6.94 -4.10 11.68", "H -4.72 -1.54 11.24", "H -5.22 -1.23 13.64", "H -6.82 -2.75 14.81", "H -7.92 -4.61 13.52", "H -7.42 -4.92 11.13"]}, "run_times": ["rev-vdW-DF2 relaxation of a molecule in VASP, with the learned potential PET-MAD-S choosing the steps (15 atoms): 346 s on 32 vCPUs (AMD EPYC).", "single points of a molecule in VASP, in rev-vdW-DF2, optB88-vdW, BEEF-vdW (15 atoms): 244 s on 32 vCPUs (AMD EPYC).", "single points of a molecule in VASP, in r²SCAN+rVV10 (15 atoms): 182 s on 32 vCPUs (AMD EPYC).", "rev-vdW-DF2 relaxation of a molecule in VASP, with the learned potential PET-MAD-S choosing the steps (2 atoms): 160 s on 8 vCPUs (AMD EPYC).", "single points of a molecule in VASP, in rev-vdW-DF2, optB88-vdW, BEEF-vdW (2 atoms): 206 s on 8 vCPUs (AMD EPYC).", "single points of a molecule in VASP, in r²SCAN+rVV10 (2 atoms): 183 s on 8 vCPUs (AMD EPYC).", "search over packings with the learned potential PET-MAD-S and D3, 15 runs (44 to 60 atoms): 158 to 380 s each on 32 vCPUs (AMD EPYC, Intel Xeon).", "rev-vdW-DF2 relaxation in VASP, with the learned potential PET-MAD-S choosing the steps, 10 runs (52 to 60 atoms): 1,031 to 3,171 s each on 32 vCPUs (AMD EPYC, Intel Xeon).", "rev-vdW-DF2 relaxation in VASP, with the learned potential PET-MAD-S choosing the steps, 11 runs (16 to 32 atoms): 816 to 4,245 s each on 16 vCPUs (AMD EPYC, Intel Xeon).", "single points in VASP, in rev-vdW-DF2, optB88-vdW, BEEF-vdW, 4 runs (52 to 60 atoms): 3,217 to 5,281 s each on 32 vCPUs (AMD EPYC).", "single points in VASP, in r²SCAN+rVV10, 6 runs (24 to 60 atoms): 5,785 to 15,534 s each on 32 vCPUs (AMD EPYC, Intel Xeon).", "single points in VASP, in rev-vdW-DF2, with spin, 3 runs (52 to 60 atoms): 1,262 to 1,718 s each on 32 vCPUs (AMD EPYC).", "single points in VASP, in rev-vdW-DF2, optB88-vdW, BEEF-vdW, 4 runs (24 to 32 atoms): 4,515 to 6,027 s each on 16 vCPUs (AMD EPYC, Intel Xeon).", "search over packings with the learned potential PET-MAD-S and D3, 7 runs (26 to 30 atoms): 116 to 241 s each on 16 vCPUs (AMD EPYC, Intel Xeon)."]}